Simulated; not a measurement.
{"reaction": "Ru(C2H5)Cp(CO)2 + BCl3 → RuCpCl(CO)2 + BCl2CH2CH3", "what": "Exchange of ligands in the gas: C2H5 on Ru changes places with Cl on the B of BCl3.", "abbreviations": {"Cp": "cyclopentadienyl, C5H5"}, "about": "One reaction of two uncharged molecules in the gas. The first is a precursor for atomic layer or chemical vapour deposition, a fragment of one or the product of its earlier exchanges, and the other a co-reactant, etchant, by-product or radical that it may meet. Such reactions run where doses overlap, and are only analogues of those on a surface. The reaction was listed by rule, so the same pair may react faster in another way, and its molecules may never have been made. Each is taken as a monomer, though some, such as BH3 and many of Al's, dimerise. Formulas show which atoms are joined, and no multiple bonds.", "method": {"program": "PySCF 2.15.1, in Gaussian basis sets with density fitting. Elements beyond Kr have scalar-relativistic core potentials, and lighter ones no relativity.", "search": "The learned potential OrbMol-v2 searched each molecule's shapes, conformers and spins. It sought the path from random guesses with the bonds half made, and by drawing the free molecules together, and followed each saddle down on both sides. Isomers of one complex are taken to interconvert freely.", "structures": "The lowest few forms of each molecule and the lowest path's saddles were relaxed in ωB97X-D3(BJ), in def2-TZVP with def2-SVP on C and H. So were that path's intermediates, and the reactants' complex and the deepest one where the potential binds them by over 34 kJ/mol, in one whole spin. That functional also gave the harmonic vibrations (by finite differences), the dipoles, the Mayer bond orders and the Hirshfeld charges, whose free atoms are spherical, spin-restricted Hartree–Fock ones.", "energies": "Single points on those structures in def2-TZVPD, with no counterpoise correction. ωB97M-V is the main method, and each molecule has the spin that is lowest in it. Open shells are unrestricted, and so is a singlet saddle, pair's complex or molecule with a partly filled d shell, where ωB97X-D3(BJ) finds that lower. Those states were tested for stability only in that functional, from which the others start. The d⁰ molecules of Cr, Ru and Os were tested too, unless a doubt says otherwise, but are taken as open shells only where all four functionals prefer that by 8 kJ/mol or more, since exact exchange favours it. Other singlet molecules are restricted and untested. r²SCAN has no exact exchange, and usually puts barriers too low. Spin–orbit coupling is left out, but for the levels of free O, OH and halogen atoms, which are from separate first-order PBE0 runs in our DFT code.", "thermal_terms": "Ideal gases at 1 bar, of rigid rotors with unscaled harmonic vibrations, each in one conformer. The entropy of modes under about 100 cm⁻¹ is damped by Grimme's formula. All the methods share these terms.", "rates": "Transition-state theory from the free reactants over each saddle, with Eckart's tunnelling. That is in series with their meeting, as hard spheres 5 Å across, and with the products' parting, by detailed balance with such a meeting (or for a single product, with its falling apart at kT/h). They're forward rates, in the limit of high pressure, with any complex in a steady state. An error of 10 kJ/mol changes one eightfold at 300 °C. The shared entropies' error can be tenfold too, and isn't in the spread."}, "known_errors": ["Against measurements on small molecules, ωB97M-V missed three of our five marks. Its reaction enthalpies are off by 7 kJ/mol on average (8%) in 27 cases with no transition metal, which passed, and by 20 (24%) in 14 with one, which missed. Its 16 rates of abstraction are off threefold on average, which passed. Its 12 other rates are off twentyfold, and their changes between like cases by 106%, which missed. The worst are its only two of transition metals: Ti(NMe2)4 with NH3 is ten million times too slow, for no known reason, and Fe(CO)4 with H2, which changes spin, 20,000 times too fast. Its 20 activation energies are off by 7 kJ/mol (42%), which missed. In that order CCSD(T), which lacks that Ti case, is off by 6%, 16%, elevenfold, eightfold and 21%. Four more cases have no calculated rate. Nearly all the rates are of silanes and germanes, and none is of Mo, W, Ru, Rh or Ir, nor of an exchange between centres, a silylation, an addition to an oxo or a transfer of O.", "In 47 random cases with a rate, most of them small, a separate search from other random starts gave one over ten times higher in 1 (2%), by 300,000 times, and over ten times lower in 2.", "DFT refines only the potential's lowest saddle for a stage, unless that fails. "], "molecules": {"Ru(C2H5)Cp(CO)2": {"spin": "singlet", "reacting_bonds": ["Ru–C 2.13 Å, order 0.91"], "charges_e": ["Ru +0.33"], "dipole_D": 2.94, "symmetry_number": 1}, "BCl3": {"spin": "singlet", "reacting_bonds": ["B–Cl 1.74 Å, order 1.33"], "charges_e": ["B +0.16"], "dipole_D": 0.0, "symmetry_number": 6}, "RuCpCl(CO)2": {"spin": "singlet", "reacting_bonds": ["Ru–Cl 2.37 Å, order 0.89"], "charges_e": ["Ru +0.33"], "dipole_D": 5.83, "symmetry_number": 1}, "BCl2CH2CH3": {"spin": "singlet", "reacting_bonds": ["B–C 1.56 Å, order 1.15"], "charges_e": ["B +0.18"], "dipole_D": 1.57, "symmetry_number": 1}}, "reaction_enthalpy_at_298_K_kJ_mol": {"ωB97M-V": -41.5, "PW6B95-D3(BJ)": -37.2, "PBE0-D3(BJ)": -33.7, "r²SCAN-D4": -27.4, "range": "14.1 kJ/mol, 40% of their mean size", "signs": "agree"}, "of_which_zero_point_kJ_mol": -0.4, "reaction_entropy_at_298_K_J_mol_K": 19.3, "ωB97M-V_reaction_free_energy_at_1_bar_kJ_mol": {"100 °C": -48.5, "200 °C": -50.0, "300 °C": -51.5, "400 °C": -52.9}, "paths": [{"whole_spin": "singlet", "tries": 224, "path": "The lowest found. A lower one may exist.", "stages": [{"saddle_between": "the reactants' complex and the products' complex, by descents on the potential, whose saddle is like this one", "imaginary_mode_cm-1": "146i", "enthalpy_over_the_free_reactants_at_298_K_kJ_mol": {"ωB97M-V": 29.0, "PW6B95-D3(BJ)": 33.6, "PBE0-D3(BJ)": 35.2, "r²SCAN-D4": 44.5, "range": "15.5 kJ/mol, 44% of their mean size", "signs": "agree"}, "of_which_zero_point_kJ_mol": 1.1, "entropy_at_298_K_J_mol_K": -180.7, "parting": ["Ru–C 3.08 Å, order 0.11", "B–Cl 1.92 Å, order 0.87"], "forming": ["Ru–Cl 3.04 Å, order 0.25", "B–C 1.60 Å, order 1.03"], "charge_on_the_first_reactants_atoms_e": 0.51, "structure_Å": "Ru 0.00 0.00 0.00; C -0.74 -2.98 0.13; H -0.17 -2.07 0.45; H -0.76 -2.99 -0.98; C -0.01 -4.20 0.67; H 1.02 -4.29 0.28; H -0.55 -5.12 0.38; H 0.04 -4.18 1.77; C 0.53 1.96 0.67; H 0.97 2.73 0.04; C 1.25 1.01 1.48; H 2.34 0.89 1.50; C 0.31 0.21 2.18; H 0.51 -0.63 2.84; C -1.01 0.73 1.87; H -1.94 0.28 2.21; C -0.88 1.81 0.98; H -1.70 2.38 0.55; C 1.53 -0.81 -0.78; O 2.50 -1.24 -1.19; C -0.73 0.43 -1.73; O -1.15 0.77 -2.73; Cl -2.82 -1.12 -0.18; B -2.23 -2.74 0.68; Cl -2.20 -2.41 2.52; Cl -3.39 -4.09 0.26"}], "lowest_complexes_found": [{"what": "the products' complex", "enthalpy_over_the_free_reactants_at_298_K_kJ_mol": {"ωB97M-V": -72.1, "PW6B95-D3(BJ)": -63.2, "PBE0-D3(BJ)": -63.4, "r²SCAN-D4": -51.6, "range": "20.5 kJ/mol, 33% of their mean size", "signs": "agree"}, "entropy_at_298_K_J_mol_K": -171.3, "parting": ["Ru–C 3.98 Å, order 0.00", "B–Cl 2.11 Å, order 0.61"], "forming": ["Ru–Cl 2.39 Å, order 0.71", "B–C 1.59 Å, order 1.13"], "charge_on_the_first_reactants_atoms_e": 0.35}]}], "rates": {"°C": [100, 200, 300, 400], "log10_rate_constant_cm3_per_molecule_and_s": {"ωB97M-V": [-20.0, -19.1, -18.4, -17.9], "PW6B95-D3(BJ)": [-20.7, -19.6, -18.8, -18.3], "PBE0-D3(BJ)": [-20.9, -19.8, -19.0, -18.4], "r²SCAN-D4": [-22.2, -20.8, -19.8, -19.2], "range": [2.2, 1.7, 1.4, 1.3]}, "ωB97M-V_log10_chance_per_collision": [-10.4, -9.5, -8.9, -8.5], "ωB97M-V_limited_at_300_°C_by": "a saddle", "ωB97M-V_tunnelling_factor_at_the_highest_saddle": [1.0, 1.0, 1.0, 1.0]}, "run_times": ["search over shapes, conformers and spins, with the learned potential OrbMol-v2, 4 runs (4 to 22 atoms): 11 to 219 s each on 4 vCPUs (AMD EPYC).", "ωB97X-D3(BJ) relaxations and vibrations, and single points in four functionals, in PySCF, 3 runs (10 to 22 atoms): 192 to 4,046 s each on 8 vCPUs (AMD EPYC, Intel Xeon).", "ωB97X-D3(BJ) relaxations and vibrations, and single points in four functionals, in PySCF (4 atoms): 66 s on 4 vCPUs (AMD EPYC).", "search for a reaction's path, with the learned potential OrbMol-v2, 2 runs (26 atoms): 1,614 to 1,990 s each on 16 vCPUs (AMD EPYC).", "ωB97X-D3(BJ) saddle search and vibrations, and single points in four functionals, in PySCF (26 atoms): 5,161 s on 16 vCPUs (AMD EPYC).", "ωB97X-D3(BJ) relaxation of a complex, its vibrations, and single points in four functionals, in PySCF (26 atoms): 7,923 s on 16 vCPUs (AMD EPYC)."]}